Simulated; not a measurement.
{"series": "Local modes of S on a site of O paired with another defect, in β-Ga₂O₃", "what_changes": "the partner, with the pair's charge", "about": "These values are gathered from the members' own records, and the series may have further members that aren't given here. A pair of members is compared in the methods that have both. The methods disagree on it if two put it in opposite orders, each by more than any stated margin, and it's otherwise too close to tell if one is within that margin. Signs are counted likewise. A percentage is null where the mean size is within the margin. Agreement between methods doesn't show that they're right.", "quantities": [{"quantity": "the harmonic wavenumber of the highest local vibrational mode of the defect's light atoms and their neighbours, in cm⁻¹", "methods_and_checks": ["Plane-wave PAW DFT in VASP, by finite displacements, in cells of 64 to 224 sites. Each method relaxes the defect itself, on one fixed lattice. A mode counts as local only outside the host's phonon bands, so a defect with none may still vibrate faster than one whose mode lies in a gap between them. Another method's value is for the mode that is highest in r²SCAN, though it may not be that method's own highest. It's r²SCAN's value times their ratio, which may be from a smaller cell or fewer k-points. A small v is a vacancy. For modes of heavier atoms, r²SCAN passed a check against 45 measured lines in semiconductors, with none in an oxide. It found no mode for one. Its harmonic values of the rest were 2.0% off on average and 9% at worst, and its changes between defects in one host were 8% off, with the right sign in 269 of the 270 that were over 3%. HSE06 was about 2% off, and PBEsol and RPBE 3 to 4% too low."], "members": [{"member": "Li_Ga–S_O(+2)", "note": "In r²SCAN it lies 10% above the host's phonon bands. The light atom with the largest share is S (24%), which is nearest to O at 1.59 Å and O at 1.59 Å.", "r²SCAN": 892.0, "HSE06": 934.0, "PBEsol": 868.0, "RPBE": 855.0}, {"member": "Be_Ga–S_O(+3)", "note": "In r²SCAN it lies 14% above the host's phonon bands. The light atom with the largest share is S (24%), which is nearest to O at 1.58 Å and O at 1.58 Å. Its form may be metastable in r²SCAN.", "r²SCAN": 919.0, "HSE06": 959.0, "PBEsol": 896.0, "RPBE": 892.0}, {"member": "Mg_Ga–S_O(+3)", "note": "In r²SCAN it lies 5% above the host's phonon bands, but so near them that the longest longitudinal optical waves, which the cell lacks, may reach it. The light atom with the largest share is S (30%), which is nearest to O at 1.60 Å and O at 1.60 Å.", "r²SCAN": 847.0, "HSE06": 895.0, "PBEsol": 829.0, "RPBE": 819.0}, {"member": "S_O–Zn_Ga(+3)", "note": "In r²SCAN it lies 12% above the host's phonon bands. The light atom with the largest share is S (25%), which is nearest to O at 1.58 Å and O at 1.58 Å.", "r²SCAN": 906.0, "HSE06": 952.0, "PBEsol": 883.0, "RPBE": 866.0}], "agreement": {"margin": 10.0, "all methods": {"on_each_member's_sign": {"agree": 4, "disagree": 0}, "on_each_pair's_order": {"agree": 5, "disagree": 0, "too_close_to_tell": 1}}, "HSE06 against r²SCAN": {"on_each_member's_sign": {"agree": 4, "disagree": 0}, "on_each_pair's_order": {"agree": 5, "disagree": 0, "too_close_to_tell": 1}, "mean_difference": 44.0, "mean_absolute_difference_as_percent_of_the_mean_size": 4.9, "mean_absolute_difference_in_changes_between_members_as_percent_of_their_mean_size": 12.2}, "PBEsol against r²SCAN": {"on_each_member's_sign": {"agree": 4, "disagree": 0}, "on_each_pair's_order": {"agree": 6, "disagree": 0}, "mean_difference": -22.0, "mean_absolute_difference_as_percent_of_the_mean_size": 2.5, "mean_absolute_difference_in_changes_between_members_as_percent_of_their_mean_size": 7.8}, "RPBE against r²SCAN": {"on_each_member's_sign": {"agree": 4, "disagree": 0}, "on_each_pair's_order": {"agree": 6, "disagree": 0}, "mean_difference": -33.0, "mean_absolute_difference_as_percent_of_the_mean_size": 3.7, "mean_absolute_difference_in_changes_between_members_as_percent_of_their_mean_size": 20.9}}}]}